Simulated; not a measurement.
{"material": "Pbam Y₄C₅(100) on F-43m ZnSe(110)", "family": "metals on semiconductors and insulators", "design": {"substrate": "ZnSe", "film": "Y4C5", "fit": 1}, "method": "One abrupt interface between two stoichiometric slabs in vacuum, at 0 K, with the film strained to the substrate. Indices are on the axes of each space group's standard setting. Each crystal was relaxed beforehand in r²SCAN+rVV10 in VASP. The learned potential PET-MAD ranked its faces and endings, and with D3 chose the arrangement, and but for magnetic metals and some other magnets set the film's thinning and inner displacements and each slab's far face, which DFT holds as they are. r²SCAN+rVV10 in our DFT code (PAW, 480 eV, dipole correction) relaxed up to 6 Å on each side of the interface, and the same atoms of each slab alone, for up to three pairs of endings. The values are those of the pair with the highest work of separation less the cost of its two cuts, which is the potential's less what the bare slabs gain in DFT. Band edges are those of the unstrained bulk crystals in HSE06, plus any spin–orbit shift from r²SCAN in VASP, lined up by the atoms' potentials in each slab's middle, and followed to the interface along any field there.", "check_against_measurements": {"summary": "The barriers were compared with published measurements on 249 pairs, whatever face was measured and with a pair's two barriers related by its measured gap, and were 0.45 eV off for electrons and 0.53 for holes (root mean square), with the largest misses on wide gaps. Their differences between two substrates under one metal beat predicting none, though for electrons only narrowly without the gaps of over 5 eV, but those between two metals on one substrate didn't: they were 0.44 eV off against 0.38, though 70% of those measured at 0.2 eV or more had the right sign. The works were compared with those of 62 pairs, mostly from liquid drops on ceramics or glass and then raised by 28% (the median by which the solid metals' calculated surface energies exceed their liquids' measured surface tensions), and were 0.76 J/m² too high on average, most of all on nitrides, SiC and diamond, and their differences were worse than predicting none (1.04 against 0.54 J/m²). The dipole is unchecked. Where two metals' barriers were calculated to differ by 0.65 eV or more, the measured difference was typically a third of that, so a ranking of metals is the calculation's, and may not hold in real contacts. The 25 electron barriers that were calculated at 0.6 eV or less, with 1.5 eV or more for holes, were 0.5 eV too low on average. About a fifth of the library was added after this comparison: most of its magnets, ordered alloys and semimetals, every crystal of over 24 atoms, and those with Pr, Nd or a noble gas. Eleven electron barriers with those metals, seven of them Cr's, were then 0.77 eV off, or 0.43 without Cr on BN, which was 2.2 eV too low. Three more were stopped unfinished.", "properties": {"electron barrier": {"bar": "missed, with an error in a change of substrate of 0.63 eV, against a bar of 0.40 and 1.31 for predicting no change", "least_change_taken_as_resolved": "0.65 eV"}, "hole barrier": {"bar": "missed, with an error in a change of substrate of 0.80 eV, against a bar of 0.40 and 1.71 for predicting no change", "least_change_taken_as_resolved": "0.8 eV"}}, "failed": {"a barrier's change between two metals on one substrate": "an error of 0.44 eV, against a bar of 0.40 and 0.38 for predicting no change", "work of separation": "an error in a change of 1.04 J/m², against a bar of 0.45 and 0.54 for predicting no change"}}, "known_limit": "Against measurements of liquid metals on crystals with a gap, this method's works of separation did worse than predicting no change. They are those of ideal, clean faces, and can be many times the measured ones, above all on diamond, SiC and nitrides. Our DFT code often warns that a k-mesh, which is shifted off Γ, lacks the crystal's symmetry. For 107 bulk crystals with that warning, the HSE06 gaps were within 0.1 eV of VASP's. Its effect on the slabs is untested.", "warnings": ["Nothing tests how far the two crystals would react in time, or whether this interface could be grown. Other faces, endings or oxygen contents can give very different values."], "caution": "Some of these results are doubtful; see the notes after them.", "substrate": {"formula": "ZnSe", "space_group": "F-43m", "lattice_lengths_A": [5.645, 5.645, 5.645], "face": "(110)", "cells_in_the_ending": 1, "outer_planes_before_relaxing": "ZnSe, ZnSe at 2.0 Å", "on_the_relaxed_bare_face": "each element's outermost atom lies at a depth of 0.0 Å for Se and 0.6 Å for Zn", "hse06_gap_eV": 2.34, "r2scan_rvv10_gap_without_spin_orbit_coupling_eV": 1.87, "spin_orbit_coupling_included": true, "bare_ionisation_energy_eV": 6.18, "bare_electron_affinity_eV": 3.83}, "film": {"formula": "Y4C5", "space_group": "Pbam", "lattice_lengths_A": [6.567, 11.939, 3.661], "face": "(100)", "cells_in_the_ending": 1, "outer_planes_before_relaxing": "Y, YC₂ at 0.9 Å, C at 1.6 Å, YC₂ at 2.4 Å (the cut goes through a plane of Y₂, and leaves it partly filled, with Y)", "on_the_relaxed_bare_face": "each element's outermost atom lies at a depth of 0.0 Å for Y and 0.6 Å for C", "note": "The lattice lengths are the unstrained crystal's, and the bare levels the strained film's.", "bare_work_function_eV": 3.44}, "fit": "3 cells of Y₄C₅(100) on 6 of ZnSe(110), with [001] along [001], in 135.2 Å² and 228 atoms; the film is strained by +2.8% and +0.3% in the plane and −1.0% along its normal", "values": {"electron_barrier_eV": 0.77, "hole_barrier_eV": 1.57, "work_of_separation_J_per_m2": 1.02, "shortest_distance_across_A": 2.18, "interface_dipole_eV": -1.16}, "standard_errors": {}, "definitions": {"electron_barrier_eV": "The substrate's conduction edge less the Fermi level.", "hole_barrier_eV": "The Fermi level less the substrate's valence edge.", "work_of_separation_J_per_m2": "The energy to part the interface into two relaxed slabs, with the film still strained.", "shortest_distance_across_A": "The shortest distance between an atom of the substrate and one of the film.", "interface_dipole_eV": "How far joining raises the film's levels against the substrate's, from where a common vacuum level puts them."}, "search": ["the learned potential PET-MAD, with D3's dispersion, relaxed 32 placings, and has a work of separation of 1.09 J/m² for this one", "ZnSe ends, before relaxing and in one cell of its face, in ZnSe, ZnSe at 2.0 Å", "Y₄C₅ ends, before relaxing and in one cell of its face, in Y, YC₂ at 0.9 Å, C at 1.6 Å, YC₂ at 2.4 Å (the cut goes through a plane of Y₂, and leaves it partly filled, with Y)"], "other_endings": [], "bonding": "shortest distance across 2.18 Å (C–Zn, the film's atom first); contacts within 1.17 times their covalent radii and 0.7 Å of both atoms' shortest: C–Zn 1.5 per nm² at 2.18–2.24 Å, Y–Se 7.4 per nm² at 2.67–3.57 Å, Y–Zn 5.2 per nm² at 2.86–3.27 Å", "structure": {"cell_A": [[0.0, 11.289, 0.0], [-11.974, 0.0, 0.0], [0.0, 0.0, 46.08]], "symbols": "Zn Se Zn Se Zn Se Zn Se Zn Se Zn Se Zn Se Zn Se Zn Se Zn Se Zn Se Zn Se Zn Se Zn Se Zn Se Zn Se Zn Se Zn Se Zn Se Zn Se Zn Se Zn Se Zn Se Zn Se Zn Se Zn Se Zn Se Zn Se Zn Se Zn Se Zn Se Zn Se Zn Se Zn Se Zn Se Zn Se Zn Se Zn Se Zn Se Zn Se Zn Se Zn Se Zn Se Zn Se Zn Se Zn Se Zn Se Zn Se Zn Se Zn Se Zn Se Zn Se Zn Se Zn Se Zn Se Zn Se Zn Se Zn Se Zn Se Zn Se Y C Y C C C Y C Y Y C Y C C C Y C Y Y C Y C C C Y C Y Y C Y C C C Y C Y Y C Y C C C Y C Y Y C Y C C C Y C Y Y C Y C C C Y C Y Y C Y C C C Y C Y Y C Y C C C Y C Y Y C Y C C C Y C Y Y C Y C C C Y C Y Y C Y C C C Y C Y", "substrate_atoms": 120, "positions_from_the_learned_potential_A": [[-5.99, 3.24, 7.36], [-3.99, 4.36, 6.72], [-7.98, 11.28, 8.79], [-5.99, 1.41, 8.89], [-5.99, 2.83, 10.89], [-7.98, 4.25, 10.85], [-7.98, 0.0, 12.86], [-5.99, 1.41, 12.86], [-5.99, 2.82, 14.86], [-7.98, 4.23, 14.86], [-7.98, 0.0, 16.85], [-5.99, 1.41, 16.85], [-5.99, 2.82, 18.85], [-7.98, 4.23, 18.85], [-7.89, 11.24, 20.82], [-5.95, 1.4, 20.87], [-5.96, 2.76, 22.89], [-8.01, 4.16, 22.81], [-7.83, 0.32, 24.36], [-6.1, 1.68, 25.07], [-5.99, 8.88, 7.36], [-3.99, 10.0, 6.72], [-7.98, 5.63, 8.79], [-5.99, 7.05, 8.89], [-5.99, 8.48, 10.89], [-7.98, 9.9, 10.85], [-7.98, 5.64, 12.86], [-5.99, 7.06, 12.86], [-5.99, 8.47, 14.86], [-7.98, 9.88, 14.86], [-7.98, 5.64, 16.85], [-5.99, 7.06, 16.85], [-5.99, 8.47, 18.85], [-7.98, 9.88, 18.85], [-7.93, 5.64, 20.83], [-6.01, 7.15, 20.93], [-5.91, 8.32, 23.13], [-7.9, 9.83, 22.82], [-7.98, 5.5, 24.91], [-6.13, 6.98, 25.17], [-2.0, 3.24, 7.36], [-0.0, 4.36, 6.72], [-3.99, 11.28, 8.79], [-2.0, 1.41, 8.89], [-1.99, 2.83, 10.89], [-3.99, 4.25, 10.85], [-3.99, 0.0, 12.86], [-2.0, 1.41, 12.86], [-2.0, 2.82, 14.86], [-3.99, 4.23, 14.86], [-3.99, 0.0, 16.85], [-2.0, 1.41, 16.85], [-2.0, 2.82, 18.85], [-3.99, 4.23, 18.85], [-4.01, 11.19, 20.95], [-2.04, 1.43, 20.83], [-2.05, 3.13, 22.53], [-4.13, 4.34, 22.82], [-3.98, 0.48, 25.05], [-2.16, 2.12, 24.66], [-2.0, 8.88, 7.36], [-0.0, 10.0, 6.72], [-3.99, 5.63, 8.79], [-2.0, 7.05, 8.89], [-1.99, 8.48, 10.89], [-3.99, 9.9, 10.85], [-3.99, 5.64, 12.86], [-2.0, 7.06, 12.86], [-2.0, 8.47, 14.86], [-3.99, 9.88, 14.86], [-3.99, 5.64, 16.85], [-2.0, 7.06, 16.85], [-2.0, 8.47, 18.85], [-3.99, 9.88, 18.85], [-4.09, 5.67, 20.8], [-2.04, 7.01, 20.79], [-2.14, 8.39, 22.78], [-3.99, 9.96, 23.15], [-4.15, 5.58, 25.06], [-1.98, 6.62, 24.48], [-9.98, 3.24, 7.36], [-7.99, 4.36, 6.72], [-11.97, 11.28, 8.79], [-9.98, 1.41, 8.89], [-9.98, 2.83, 10.89], [-11.97, 4.25, 10.85], [0.0, 0.0, 12.86], [-9.98, 1.41, 12.86], [-9.98, 2.82, 14.86], [0.0, 4.23, 14.86], [0.0, 0.0, 16.85], [-9.98, 1.41, 16.85], [-9.98, 2.82, 18.85], [0.0, 4.23, 18.85], [-0.04, 0.08, 20.73], [-9.94, 1.31, 20.8], [-9.99, 2.75, 22.66], [-11.82, 4.29, 22.88], [-11.58, 10.27, 24.77], [-10.07, 1.12, 24.98], [-9.98, 8.88, 7.36], [-7.99, 10.0, 6.72], [-11.97, 5.63, 8.79], [-9.98, 7.05, 8.89], [-9.98, 8.48, 10.89], [-11.97, 9.9, 10.85], [0.0, 5.64, 12.86], [-9.98, 7.06, 12.86], [-9.98, 8.47, 14.86], [0.0, 9.88, 14.86], [0.0, 5.64, 16.85], [-9.98, 7.06, 16.85], [-9.98, 8.47, 18.85], [0.0, 9.88, 18.85], [-11.95, 5.7, 20.81], [-9.93, 7.04, 20.87], [-9.99, 8.55, 22.74], [-0.11, 9.76, 22.53], [-10.37, 4.72, 24.94], [-10.1, 8.09, 25.24], [-6.93, 0.72, 39.36], [-9.26, 0.72, 38.75], [-4.1, 10.13, 38.39], [-10.35, 0.72, 38.11], [-6.46, 10.13, 37.89], [-2.41, 0.72, 36.95], [-8.87, 10.12, 37.11], [-3.74, 0.72, 36.9], [-6.0, 0.72, 36.17], [-0.03, 0.71, 36.2], [-9.66, 0.72, 35.43], [-2.84, 10.12, 35.24], [-8.36, 0.71, 35.23], [-0.5, 10.12, 34.56], [-4.64, 0.72, 33.92], [-10.15, 10.11, 33.85], [-3.34, 0.72, 33.67], [-1.03, 0.71, 32.97], [-7.02, 0.72, 32.9], [-9.33, 0.72, 32.19], [-4.19, 10.13, 32.03], [-10.62, 0.72, 31.89], [-6.5, 10.12, 31.31], [-2.36, 0.78, 30.64], [-8.85, 10.14, 30.61], [-3.67, 0.75, 30.42], [-6.02, 0.72, 29.69], [-11.97, 0.77, 29.67], [-9.7, 0.77, 28.9], [-2.76, 10.11, 28.88], [-8.39, 0.72, 28.89], [-0.41, 10.13, 28.17], [-4.41, 0.62, 27.85], [-10.08, 10.13, 27.36], [-3.35, 0.51, 27.13], [-0.97, 0.7, 26.57], [-6.93, 4.48, 39.36], [-9.26, 4.48, 38.75], [-4.1, 2.6, 38.39], [-10.35, 4.48, 38.11], [-6.46, 2.6, 37.89], [-2.41, 4.48, 36.95], [-8.87, 2.6, 37.11], [-3.74, 4.49, 36.9], [-6.0, 4.48, 36.17], [-0.03, 4.48, 36.2], [-9.66, 4.48, 35.43], [-2.84, 2.6, 35.24], [-8.36, 4.48, 35.23], [-0.5, 2.59, 34.56], [-4.64, 4.48, 33.92], [-10.15, 2.59, 33.85], [-3.34, 4.48, 33.67], [-1.03, 4.48, 32.97], [-7.02, 4.48, 32.9], [-9.33, 4.48, 32.19], [-4.17, 2.6, 32.0], [-10.62, 4.48, 31.9], [-6.5, 2.6, 31.32], [-2.39, 4.46, 30.6], [-8.85, 2.6, 30.62], [-3.69, 4.47, 30.38], [-6.04, 4.48, 29.69], [-0.06, 4.5, 29.57], [-9.74, 4.5, 28.99], [-2.91, 2.61, 28.67], [-8.43, 4.48, 28.94], [-0.49, 2.64, 27.97], [-4.52, 4.5, 27.72], [-10.05, 2.7, 27.38], [-3.52, 4.57, 26.94], [-1.16, 4.46, 26.24], [-6.93, 8.24, 39.36], [-9.26, 8.24, 38.75], [-4.1, 6.36, 38.39], [-10.35, 8.24, 38.11], [-6.46, 6.36, 37.89], [-2.41, 8.24, 36.95], [-8.87, 6.36, 37.11], [-3.74, 8.25, 36.9], [-6.0, 8.25, 36.17], [-0.03, 8.24, 36.2], [-9.66, 8.24, 35.43], [-2.84, 6.36, 35.24], [-8.36, 8.24, 35.23], [-0.5, 6.36, 34.56], [-4.64, 8.25, 33.92], [-10.15, 6.35, 33.85], [-3.34, 8.24, 33.67], [-1.03, 8.24, 32.97], [-7.02, 8.25, 32.9], [-9.33, 8.25, 32.19], [-4.18, 6.34, 32.01], [-10.62, 8.24, 31.89], [-6.5, 6.36, 31.32], [-2.37, 8.19, 30.68], [-8.84, 6.37, 30.63], [-3.67, 8.22, 30.46], [-6.01, 8.25, 29.68], [-11.97, 8.21, 29.65], [-9.7, 8.25, 28.94], [-2.88, 6.36, 28.72], [-8.39, 8.25, 28.92], [-0.5, 6.35, 27.98], [-4.35, 8.29, 27.86], [-10.0, 6.34, 27.39], [-3.25, 8.33, 27.24], [-0.96, 8.23, 26.46]], "relaxed_positions_A": [[-5.99, 3.24, 7.36], [-3.99, 4.36, 6.72], [-7.98, 11.28, 8.79], [-5.99, 1.41, 8.89], [-5.99, 2.83, 10.89], [-7.98, 4.25, 10.85], [-7.98, 0.0, 12.86], [-5.99, 1.41, 12.86], [-5.99, 2.82, 14.86], [-7.98, 4.23, 14.86], [-7.98, 0.0, 16.85], [-5.99, 1.41, 16.85], [-5.99, 2.82, 18.85], [-7.98, 4.23, 18.85], [-7.89, 11.25, 20.82], [-5.95, 1.39, 20.85], [-5.97, 2.78, 22.87], [-7.99, 4.19, 22.82], [-7.86, 0.33, 24.36], [-6.12, 1.71, 25.05], [-5.99, 8.88, 7.36], [-3.99, 10.0, 6.72], [-7.98, 5.63, 8.79], [-5.99, 7.05, 8.89], [-5.99, 8.48, 10.89], [-7.98, 9.9, 10.85], [-7.98, 5.64, 12.86], [-5.99, 7.06, 12.86], [-5.99, 8.47, 14.86], [-7.98, 9.88, 14.86], [-7.98, 5.64, 16.85], [-5.99, 7.06, 16.85], [-5.99, 8.47, 18.85], [-7.98, 9.88, 18.85], [-7.92, 5.63, 20.86], [-6.0, 7.15, 20.91], [-5.88, 8.34, 23.11], [-7.89, 9.83, 22.81], [-7.98, 5.56, 24.98], [-6.08, 7.02, 25.13], [-2.0, 3.24, 7.36], [-0.0, 4.36, 6.72], [-3.99, 11.28, 8.79], [-2.0, 1.41, 8.89], [-1.99, 2.83, 10.89], [-3.99, 4.25, 10.85], [-3.99, 0.0, 12.86], [-2.0, 1.41, 12.86], [-2.0, 2.82, 14.86], [-3.99, 4.23, 14.86], [-3.99, 0.0, 16.85], [-2.0, 1.41, 16.85], [-2.0, 2.82, 18.85], [-3.99, 4.23, 18.85], [-4.0, 11.19, 20.97], [-2.04, 1.43, 20.82], [-2.02, 3.14, 22.53], [-4.12, 4.33, 22.81], [-4.0, 0.55, 25.07], [-2.13, 2.07, 24.63], [-2.0, 8.88, 7.36], [-0.0, 10.0, 6.72], [-3.99, 5.63, 8.79], [-2.0, 7.05, 8.89], [-1.99, 8.48, 10.89], [-3.99, 9.9, 10.85], [-3.99, 5.64, 12.86], [-2.0, 7.06, 12.86], [-2.0, 8.47, 14.86], [-3.99, 9.88, 14.86], [-3.99, 5.64, 16.85], [-2.0, 7.06, 16.85], [-2.0, 8.47, 18.85], [-3.99, 9.88, 18.85], [-4.08, 5.68, 20.81], [-2.03, 7.01, 20.78], [-2.14, 8.39, 22.79], [-3.98, 9.98, 23.16], [-4.12, 5.62, 25.03], [-1.95, 6.62, 24.46], [-9.98, 3.24, 7.36], [-7.99, 4.36, 6.72], [-11.97, 11.28, 8.79], [-9.98, 1.41, 8.89], [-9.98, 2.83, 10.89], [-11.97, 4.25, 10.85], [0.0, 0.0, 12.86], [-9.98, 1.41, 12.86], [-9.98, 2.82, 14.86], [0.0, 4.23, 14.86], [0.0, 0.0, 16.85], [-9.98, 1.41, 16.85], [-9.98, 2.82, 18.85], [0.0, 4.23, 18.85], [-0.03, 0.1, 20.75], [-9.93, 1.33, 20.8], [-9.97, 2.77, 22.7], [-11.82, 4.3, 22.91], [-11.55, 10.32, 24.74], [-10.07, 1.18, 24.94], [-9.98, 8.88, 7.36], [-7.99, 10.0, 6.72], [-11.97, 5.63, 8.79], [-9.98, 7.05, 8.89], [-9.98, 8.48, 10.89], [-11.97, 9.9, 10.85], [0.0, 5.64, 12.86], [-9.98, 7.06, 12.86], [-9.98, 8.47, 14.86], [0.0, 9.88, 14.86], [0.0, 5.64, 16.85], [-9.98, 7.06, 16.85], [-9.98, 8.47, 18.85], [0.0, 9.88, 18.85], [-11.94, 5.68, 20.85], [-9.92, 7.04, 20.85], [-9.97, 8.53, 22.76], [-0.09, 9.74, 22.51], [-10.32, 4.67, 25.06], [-10.11, 8.05, 25.23], [-6.97, 0.71, 39.4], [-9.29, 0.71, 38.79], [-4.13, 10.12, 38.44], [-10.39, 0.71, 38.15], [-6.5, 10.12, 37.93], [-2.44, 0.71, 37.0], [-8.9, 10.12, 37.16], [-3.77, 0.72, 36.95], [-6.03, 0.71, 36.22], [-0.06, 0.71, 36.25], [-9.7, 0.71, 35.48], [-2.88, 10.12, 35.29], [-8.39, 0.71, 35.27], [-0.53, 10.11, 34.61], [-4.67, 0.71, 33.96], [-10.19, 10.11, 33.9], [-3.37, 0.71, 33.71], [-1.07, 0.71, 33.01], [-7.05, 0.71, 32.94], [-9.36, 0.72, 32.24], [-4.22, 10.13, 32.05], [-10.64, 0.71, 31.91], [-6.52, 10.12, 31.35], [-2.36, 0.77, 30.64], [-8.85, 10.12, 30.64], [-3.68, 0.74, 30.48], [-6.03, 0.7, 29.72], [-11.99, 0.76, 29.7], [-9.7, 0.75, 28.91], [-2.77, 10.1, 28.92], [-8.39, 0.73, 28.91], [-0.47, 10.1, 28.2], [-4.46, 0.6, 27.83], [-10.13, 10.11, 27.39], [-3.38, 0.5, 27.16], [-1.0, 0.67, 26.6], [-6.97, 4.47, 39.4], [-9.29, 4.47, 38.79], [-4.13, 2.6, 38.44], [-10.39, 4.47, 38.15], [-6.5, 2.59, 37.93], [-2.44, 4.47, 37.0], [-8.9, 2.59, 37.16], [-3.77, 4.48, 36.95], [-6.03, 4.48, 36.22], [-0.06, 4.47, 36.25], [-9.7, 4.47, 35.48], [-2.88, 2.59, 35.29], [-8.39, 4.47, 35.27], [-0.53, 2.59, 34.61], [-4.67, 4.48, 33.96], [-10.19, 2.58, 33.9], [-3.37, 4.47, 33.71], [-1.07, 4.47, 33.01], [-7.05, 4.48, 32.94], [-9.36, 4.48, 32.24], [-4.21, 2.6, 32.02], [-10.65, 4.48, 31.96], [-6.53, 2.59, 31.36], [-2.39, 4.46, 30.61], [-8.84, 2.6, 30.65], [-3.71, 4.46, 30.42], [-6.04, 4.47, 29.7], [-0.07, 4.48, 29.6], [-9.72, 4.48, 28.99], [-2.9, 2.59, 28.72], [-8.41, 4.48, 28.95], [-0.53, 2.63, 28.0], [-4.54, 4.5, 27.7], [-10.09, 2.68, 27.4], [-3.53, 4.59, 26.93], [-1.13, 4.43, 26.23], [-6.97, 8.24, 39.4], [-9.29, 8.24, 38.79], [-4.13, 6.36, 38.44], [-10.39, 8.24, 38.15], [-6.5, 6.36, 37.93], [-2.44, 8.24, 37.0], [-8.9, 6.35, 37.16], [-3.77, 8.24, 36.95], [-6.03, 8.24, 36.22], [-0.06, 8.23, 36.25], [-9.7, 8.24, 35.48], [-2.88, 6.35, 35.29], [-8.39, 8.23, 35.27], [-0.53, 6.35, 34.61], [-4.67, 8.24, 33.96], [-10.19, 6.35, 33.9], [-3.37, 8.24, 33.71], [-1.07, 8.23, 33.01], [-7.05, 8.24, 32.94], [-9.36, 8.24, 32.24], [-4.21, 6.33, 32.03], [-10.64, 8.23, 31.91], [-6.52, 6.36, 31.36], [-2.37, 8.18, 30.73], [-8.84, 6.36, 30.66], [-3.67, 8.22, 30.51], [-6.02, 8.24, 29.71], [-11.98, 8.19, 29.69], [-9.69, 8.26, 28.95], [-2.85, 6.35, 28.76], [-8.38, 8.23, 28.95], [-0.54, 6.35, 28.02], [-4.38, 8.29, 27.84], [-10.01, 6.34, 27.42], [-3.28, 8.33, 27.23], [-0.98, 8.25, 26.47]], "largest_force_eV_per_A": 0.068}, "notes_on_the_results": {"warnings": ["The joined cell has rearranged, moving an atom of Zn in ZnSe by 1.9 Å, and another search could end elsewhere.", "The crystals have begun to react or mix, and the values include that. These atoms have lost at least half of their shortest bonds to their own crystal, and are bonded to the other: 1 Zn of ZnSe (from Se to Y)."]}, "run_times": ["structure search with the learned potential PET-MAD and D3 (228 atoms): 403 s on 16 vCPUs (AMD EPYC).", "r²SCAN+rVV10 potentials and edges of a bulk crystal in our DFT code (2 atoms): 5 s on 16 vCPUs (Intel Xeon).", "HSE06 band edges of a bulk crystal in our DFT code (2 atoms): 6 s on 16 vCPUs (AMD EPYC).", "r²SCAN+rVV10 relaxation of a slab in our DFT code, 3 runs (108 to 228 atoms): 108 to 1,727 s each on 16 vCPUs (Intel Xeon).", "r²SCAN+rVV10 single point of a slab in our DFT code (228 atoms): 706 s on 60 vCPUs (Intel Xeon).", "r²SCAN+rVV10 single point of a slab in our DFT code, 2 runs (108 to 120 atoms): 95 to 451 s each on 16 vCPUs (Intel Xeon)."]}